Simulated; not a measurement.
{"material": "amorphous Si₉₃Ti₇ oxynitride with 40% N", "family": "silicate, aluminate and oxynitride glasses", "design": {"Al": 0, "Mg": 0, "Sr": 0, "La": 0, "Y": 0, "Sc": 0, "Ta": 0, "Ti": 7, "nitrogen": 40}, "nominal_atomic_percent": {"Si": 34.88, "Ti": 2.62, "O": 37.5, "N": 25.0}, "method": "One small cell of this glass, which a learned potential quenched from the melt. r²SCAN in the DFT code relaxed the atoms without spin, in a cell whose volume the potential had set, and HSE06 was run on the result. A gap lies between a cell's highest filled and lowest empty levels at Γ, so tail and defect states count. The formation energy is from the elements' crystals and O₂ and N₂ molecules, with no correction. The quench is many orders of magnitude faster than any real melt's, and the glass has no hydrogen or pores, so a deposited film may be denser or lighter. This composition may crystallise, unmix or lose nitrogen when it is really melted.", "check_against_measurements": "None of these values has been checked against measurements.", "atoms_in_the_cell": {"N": 20, "O": 30, "Si": 28, "Ti": 2}, "shows_crystalline_order": false, "formation_energy_ev_per_atom": -2.039, "r2scan_gap_ev": 1.053, "hse06_gap_ev": 2.085, "relaxation": {"converged": true, "steps": 6, "energy_change_ev": -0.144, "largest_force_left_ev_per_angstrom": 0.027}, "structure_from_the_learned_potential": {"cubic_cell_side_angstrom": 10.051, "positions_angstrom": {"N": [[1.64, 1.094, 2.678], [7.041, 5.578, 6.128], [6.9, 8.579, 5.699], [1.872, 0.11, 7.022], [4.246, 1.754, 4.259], [4.254, 5.778, 6.739], [5.446, 4.371, 0.838], [6.603, 2.956, 2.959], [7.968, 5.756, 0.596], [4.429, 4.469, 4.255], [1.38, 8.287, 1.957], [3.097, 8.341, 9.461], [5.963, 7.23, 0.57], [0.755, 9.324, 9.461], [5.562, 7.814, 7.895], [3.766, 0.193, 1.952], [8.933, 0.453, 6.495], [6.104, 0.72, 7.159], [3.293, 3.071, 6.644], [8.393, 7.424, 2.823]], "O": [[8.684, 8.362, 7.972], [8.458, 8.605, 0.506], [7.76, 2.902, 7.413], [0.163, 4.126, 0.174], [3.686, 5.807, 2.069], [5.981, 2.984, 5.655], [0.643, 2.549, 7.258], [6.222, 5.297, 8.572], [5.852, 6.729, 3.596], [0.982, 6.554, 9.996], [2.559, 9.301, 4.273], [9.933, 9.406, 3.761], [1.911, 7.625, 6.195], [3.281, 6.799, 4.303], [3.405, 3.071, 2.007], [1.323, 4.863, 7.987], [2.773, 4.571, 10.045], [5.442, 1.803, 0.67], [4.188, 9.478, 6.197], [5.383, 9.624, 9.799], [9.069, 4.218, 2.554], [8.344, 0.719, 8.992], [1.944, 4.876, 5.573], [8.959, 1.684, 3.139], [0.72, 6.668, 3.937], [0.782, 1.537, 5.005], [8.412, 3.567, 4.968], [7.812, 3.103, 0.569], [3.188, 0.961, 9.35], [9.119, 7.614, 5.489]], "Si": [[1.721, 3.711, 6.959], [1.581, 8.015, 0.264], [6.326, 5.618, 0.084], [7.705, 7.351, 1.235], [2.244, 9.797, 8.729], [7.35, 3.887, 6.163], [5.763, 6.15, 7.25], [10.042, 7.896, 3.097], [5.342, 3.063, 4.096], [8.27, 3.116, 3.427], [2.593, 9.073, 5.869], [0.249, 0.938, 3.602], [0.491, 1.094, 6.518], [4.388, 0.621, 0.425], [2.336, 9.532, 2.649], [7.723, 1.256, 7.554], [1.311, 5.045, 9.574], [4.427, 6.008, 3.518], [8.826, 4.344, 0.944], [5.731, 9.113, 6.802], [3.771, 4.546, 5.846], [4.942, 8.106, 9.489], [3.8, 4.44, 1.21], [9.084, 9.318, 9.245], [1.877, 6.49, 5.021], [6.341, 2.986, 1.232], [8.502, 8.791, 6.393], [3.256, 1.67, 2.813]], "Ti": [[7.425, 7.039, 4.669], [4.505, 1.56, 6.201]]}}, "structure_relaxed_by_dft": {"cubic_cell_side_angstrom": 10.051, "positions_angstrom": {"N": [[1.618, 1.09, 2.65], [7.01, 5.577, 6.134], [6.908, 8.583, 5.69], [1.893, 0.125, 7.005], [4.224, 1.758, 4.255], [4.231, 5.789, 6.785], [5.45, 4.376, 0.855], [6.597, 2.965, 2.97], [7.966, 5.744, 0.6], [4.44, 4.476, 4.268], [1.373, 8.286, 1.941], [3.115, 8.349, 9.482], [5.963, 7.213, 0.555], [0.754, 9.312, 9.428], [5.575, 7.823, 7.893], [3.764, 0.198, 1.947], [8.944, 0.461, 6.502], [6.098, 0.719, 7.153], [3.307, 3.084, 6.65], [8.403, 7.402, 2.809]], "O": [[8.669, 8.353, 7.943], [8.467, 8.579, 0.476], [7.752, 2.905, 7.423], [0.17, 4.113, 0.207], [3.686, 5.818, 2.081], [5.96, 2.958, 5.658], [0.641, 2.563, 7.232], [6.181, 5.29, 8.578], [5.872, 6.715, 3.621], [0.977, 6.553, 9.994], [2.55, 9.299, 4.251], [9.957, 9.408, 3.756], [1.907, 7.654, 6.189], [3.303, 6.81, 4.329], [3.435, 3.089, 2.051], [1.33, 4.856, 8.005], [2.782, 4.568, 0.009], [5.427, 1.807, 0.682], [4.195, 9.493, 6.173], [5.407, 9.634, 9.784], [9.061, 4.205, 2.569], [8.316, 0.705, 8.99], [1.964, 4.893, 5.59], [8.945, 1.671, 3.179], [0.738, 6.671, 3.925], [0.819, 1.531, 4.995], [8.381, 3.57, 4.981], [7.804, 3.095, 0.59], [3.203, 0.951, 9.329], [9.121, 7.623, 5.461]], "Si": [[1.74, 3.718, 6.961], [1.584, 8.015, 0.251], [6.338, 5.607, 0.082], [7.699, 7.347, 1.226], [2.258, 9.78, 8.729], [7.324, 3.897, 6.18], [5.749, 6.156, 7.265], [10.03, 7.895, 3.099], [5.338, 3.063, 4.098], [8.262, 3.104, 3.443], [2.603, 9.083, 5.842], [0.248, 0.934, 3.609], [0.495, 1.102, 6.504], [4.391, 0.609, 0.418], [2.319, 9.535, 2.617], [7.713, 1.256, 7.548], [1.314, 5.034, 9.601], [4.438, 6.014, 3.519], [8.819, 4.336, 0.963], [5.736, 9.11, 6.789], [3.787, 4.571, 5.853], [4.969, 8.119, 9.49], [3.808, 4.45, 1.23], [9.07, 9.301, 9.215], [1.884, 6.511, 5.024], [6.326, 2.984, 1.244], [8.502, 8.792, 6.375], [3.231, 1.67, 2.801]], "Ti": [[7.442, 7.021, 4.665], [4.475, 1.558, 6.175]]}}, "run_times": ["a learned potential's quench at 7 K/ps in LAMMPS, 4 melts to a run, 4 runs (400 atoms): 7,443 to 7,630 s each on 4 vCPUs (AMD EPYC).", "a learned potential's quench of 6 small cells in LAMMPS (80 atoms): 366 s on 4 vCPUs (AMD EPYC).", "r²SCAN relaxation, 6 runs (80 atoms): 34 to 71 s each on 16 vCPUs (Intel Xeon).", "r²SCAN single point, 6 runs (80 atoms): 6 to 10 s each on 16 vCPUs (Intel Xeon).", "HSE06 single point, 6 runs (80 atoms): 18 to 31 s each on 16 vCPUs (Intel Xeon)."]}